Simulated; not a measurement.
{"formula": "NpTeCl9", "space_group": "P-1", "property": "Bader charges", "method": {"name": "r²SCAN+rVV10, with Bader's analysis of the density", "program": "our DFT code", "known_error": "In our tests on over 100 crystals, our DFT code's and VASP's mean charges of an element differed by 0.01 e in the median, and by about 0.3 e at most, in perchlorates, where our DFT code's match a calculation with all the electrons."}, "notes": ["Sites are numbered by element in the order of the structure's list, and are given only where an element's atoms differ by 0.05 e or more.", "A Bader charge is not an oxidation state: in a salt it's usually smaller, and in an alloy it also counts how the atoms share the space.", "Our own script averages the atoms' charges, and gives any maximum of the density on a bond between two like atoms of a non-metal or metalloid to those atoms.", "The values leave out spin–orbit coupling.", "The remaining notes are on the crystal's structure and ground state.", "The ground state's two gaps alone don't show whether spin–orbit coupling has inverted the bands.", "Where empty 5f levels set the gap, that in r²SCAN+rVV10 can be far narrower than a hybrid functional's, and we haven't tested it against measurement.", "With spin–orbit coupling a gap in r²SCAN+rVV10 is usually too narrow, unless the bands are inverted, so it needn't be nearer the real one than the gap without."], "caution": "The crystal's structure or ground state is in some doubt; see the notes after the results.", "structure": {"cell": {"a": 6.414, "b": 9.447, "c": 11.403, "alpha": 105.9, "beta": 106.82, "gamma": 90.1}, "sites": [["Np", "2i", 0.1229, 0.268, 0.2116], ["Te", "2i", 0.3055, 0.311, 0.6728], ["Cl", "2i", 0.0447, 0.8037, 0.4339], ["Cl", "2i", 0.0263, 0.9653, 0.7764], ["Cl", "2i", 0.1551, 0.7542, 0.9937], ["Cl", "2i", 0.1333, 0.5973, 0.6676], ["Cl", "2i", 0.2601, 0.5189, 0.2024], ["Cl", "2i", 0.2797, 0.3496, 0.877], ["Cl", "2i", 0.3812, 0.1415, 0.1057], ["Cl", "2i", 0.412, 0.2986, 0.4277], ["Cl", "2i", 0.4776, 0.0935, 0.6682]], "relaxed_in": "r²SCAN+rVV10", "starting_structure": "a guess, made by putting other elements into another crystal's structure, and relaxing or resizing it with learned potentials"}, "values": {"mean_charges_e": {"Np": 2.34, "Te": 1.88, "Cl": -0.47}, "charges_of_unlike_sites_e": {"Cl1": -0.41, "Cl2": -0.47, "Cl3": -0.46, "Cl4": -0.54, "Cl5": -0.54, "Cl6": -0.39, "Cl7": -0.46, "Cl8": -0.54, "Cl9": -0.41}, "mean_basin_volumes_Å3": {"Np": 17.0, "Te": 18.8, "Cl": 31.1}}, "ground_state": {"method": "r²SCAN+rVV10", "program": "our DFT code", "energy_above_hull_meV_per_atom": 98, "magnetic_order": "none"}, "notes_on_the_results": {"notes": ["The remaining notes are on the crystal's structure and ground state.", "Another structure of this formula, one built by analogy with a form of NbTeCl₉, in space group P-1 too but with its atoms arranged differently, lies 87 meV per atom below the crystal."]}, "run_times": {"this_property": ["Our DFT code, r²SCAN+rVV10 single point with Bader charges (22 atoms, 60 k-points): 92 s on 16 vCPUs (Intel Xeon)."]}}